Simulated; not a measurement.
{"formula": "KGdTe2O8", "space_group": "Cmcm", "property": "effective masses", "method": {"name": "r²SCAN without spin–orbit coupling or phonons, as the bare bands' conductivity masses, averaged over each edge's carriers at 300 K", "program": "The DFT code and BoltzTraP2 26.3.1", "known_error": "We have no test on magnets, whose masses depend strongly on the functional."}, "notes": ["A carrier's mass is the harmonic mean over directions.", "The distance to the next band is the least at one k-point, among the states within 0.1 eV of the edge.", "A density-of-states mass is that of one band with both spins which would hold as many carriers.", "The moments are held in their order, which a real crystal may have lost at 300 K. Another order, even of nearly the same energy, can halve or double a heavy mass.", "Coordinates of k are in the reciprocal axes of the conventional cell.", "The remaining notes are on the crystal's structure and ground state.", "The gap in r²SCAN is typically 20 to 30% too narrow, by our tests.", "r²SCAN can choose the wrong magnetic order, or give one to a crystal that really has none."], "caution": "The crystal's structure or ground state is in some doubt; see the notes after the results.", "values": {"electron_mass_mₑ": 0.55, "electron_masses_by_direction_mₑ": {"along a": 0.43, "along c": 0.61, "along b": 0.66}, "electron_density_of_states_mass_mₑ": 0.35, "effective_density_of_conduction_states_at_300_K_per_cm3": 5.2e+18, "conduction_bottom_at": "Γ", "distance_to_the_next_conduction_band_of_its_spin_eV": 1.24, "distance_to_the_conduction_bottom_of_the_other_spin_eV": 0.08, "hole_mass_mₑ": 2.3, "hole_masses_by_direction_mₑ": {"along a": 1.3, "along b": 2.4, "along c": 8.8}, "hole_density_of_states_mass_mₑ": 2.2, "effective_density_of_valence_states_at_300_K_per_cm3": 8e+19, "valence_top_at": "zone-boundary point k = (0, 1, 0)", "distance_to_the_next_valence_band_of_its_spin_eV": 0.0, "distance_to_the_valence_top_of_the_other_spin_eV": 0.04}, "structure": {"cell": {"a": 8.385, "b": 10.349, "c": 7.434}, "sites": [["K", "4c", 0, 0.1731, 0.25], ["Gd", "4c", 0, 0.7727, 0.25], ["Te", "8e", 0.3124, 0, 0], ["O", "8f", 0, 0.383, 0.0374], ["O", "8g", 0.1735, 0.5705, 0.25], ["O", "16h", 0.172, 0.1285, 0.5597]], "relaxed_in": "r²SCAN", "starting_structure": "a guess, made by putting other elements into another crystal's structure, and relaxing or resizing it with learned potentials"}, "ground_state": {"method": "r²SCAN", "program": "dft", "energy_above_hull_meV_per_atom": 0, "magnetic_order": "ferromagnetic", "kind_of_order_is_decided_in_this_method": false}, "notes_on_the_results": {"notes": ["The remaining notes are on the crystal's structure and ground state.", "The magnetic order is undecided, since the lowest states are too close to rank with confidence.", "The gap depends on the order: in r²SCAN and on the same k-points, another state, with opposed spins and no net moment, has a gap that is 0.06 eV wider."]}, "run_times": {"this_property": ["r²SCAN single point with band energies, 6 runs (24 atoms, 128 k-points, spin-polarised): from 30 s (bands at 4 k-points) to 2.0 min (bands at 320 k-points) on 16 vCPUs (Intel Xeon), summing to 6.8 min.", "BoltzTraP2, band interpolation and Boltzmann transport (24 atoms, 8 bands, 393 irreducible k-points): 9 s on 4 vCPUs (AMD EPYC).", "Together these used 1.8 vCPU-hours."]}}